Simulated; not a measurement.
{"series": "Single impacts of Cl on bare monoclinic HfO₂(-111), along the normal, aimed at point 1 of an evenly scattered sequence", "what_changes": "the impact's energy", "about": "These values are gathered from the members' own records, and the series may have further members that aren't given here. A pair of members is compared in the methods that have both. The methods disagree on it if two put it in opposite orders, each by more than any stated margin, and it's otherwise too close to tell if one is within that margin. Signs are counted likewise. A percentage is null where the mean size is within the margin. Agreement between methods doesn't show that they're right.", "quantities": [{"quantity": "the share of its energy that the projectile takes away, in %", "methods_and_checks": ["Each value is from one trajectory of a neutral atom into a slab at rest, by Born–Oppenheimer dynamics in VASP in the functional that is named. It hasn't been checked against measurements. The periodic cells are small, which can change what leaves and the damage. Such cells were tested against much larger ones with Ar, on a learned potential. Where either cell lost an atom off its top, both lost as many in about 70%. The counts of broken bonds differed by 28% of their mean. Bonds are judged by distance."], "members": [{"member": "5 eV", "note": "In r²SCAN: The Cl stays, and once relaxed lies 1.0 Å above the host's top, bonded to 2 Hf (2.69 to 2.87 Å). Nothing leaves within 440 fs. Once relaxed, the slab's remaining atoms are within 0.3 Å of their places, and no bond between them is broken or new. Its own record lists a doubt.", "r²SCAN": 0.0}, {"member": "25 eV", "note": "In r²SCAN: The Cl stays, and once relaxed lies 0.3 Å above the host's top, bonded to 3 Hf (2.57 to 2.88 Å). Nothing leaves within 243 fs. Once relaxed, atoms of the slab that have moved by over 1 Å: 2 O (the deepest began 1.2 Å beneath the host's top), of which 1 took a like atom's place. The furthest move is 2.70 Å. Bonds between its remaining atoms that are broken: 3 Hf–O. New ones: 2 Hf–O (2.21 to 2.22 Å).", "r²SCAN": 0.0}]}, {"quantity": "the projectile's greatest depth beneath the host's highest atom, in Å", "methods_and_checks": ["Each value is from one trajectory of a neutral atom into a slab at rest, by Born–Oppenheimer dynamics in VASP in the functional that is named. It hasn't been checked against measurements."], "members": [{"member": "5 eV", "note": "Its own record lists a doubt.", "r²SCAN": -0.16}, {"member": "25 eV", "r²SCAN": 0.94}]}, {"quantity": "the greatest kinetic energy of any of the slab's atoms, in eV", "methods_and_checks": ["Each value is from one trajectory of a neutral atom into a slab at rest, by Born–Oppenheimer dynamics in VASP in the functional that is named. It hasn't been checked against measurements."], "members": [{"member": "5 eV", "note": "Its own record lists a doubt.", "r²SCAN": 1.23}, {"member": "25 eV", "r²SCAN": 8.44}]}, {"quantity": "the potential energy at the step with the greatest force on the projectile, in eV", "methods_and_checks": ["Single points in VASP on structures from one r²SCAN trajectory for each member, counted from the slab at rest and the projectile far away. All the methods share those structures, and what an impact leaves is partly chance, so their agreement doesn't make a jump between members a trend. No such energy has been checked against a measurement."], "members": [{"member": "5 eV", "note": "Its own record lists a doubt.", "r²SCAN": 2.97, "r²SCAN+rVV10": 2.73, "PBEsol": 2.32, "RPBE": 3.62}, {"member": "25 eV", "r²SCAN": 12.62, "r²SCAN+rVV10": 12.38, "PBEsol": 11.6, "RPBE": 13.47}], "agreement": {"margin": 0.2, "all methods": {"on_each_member's_sign": {"agree": 2, "disagree": 0}, "on_each_pair's_order": {"agree": 1, "disagree": 0}}, "r²SCAN+rVV10 against r²SCAN": {"on_each_member's_sign": {"agree": 2, "disagree": 0}, "on_each_pair's_order": {"agree": 1, "disagree": 0}, "mean_difference": -0.24, "mean_absolute_difference_as_percent_of_the_mean_size": 3.1, "mean_absolute_difference_in_changes_between_members_as_percent_of_their_mean_size": 0.0}, "PBEsol against r²SCAN": {"on_each_member's_sign": {"agree": 2, "disagree": 0}, "on_each_pair's_order": {"agree": 1, "disagree": 0}, "mean_difference": -0.835, "mean_absolute_difference_as_percent_of_the_mean_size": 10.7, "mean_absolute_difference_in_changes_between_members_as_percent_of_their_mean_size": 3.8}, "RPBE against r²SCAN": {"on_each_member's_sign": {"agree": 2, "disagree": 0}, "on_each_pair's_order": {"agree": 1, "disagree": 0}, "mean_difference": 0.75, "mean_absolute_difference_as_percent_of_the_mean_size": 9.6, "mean_absolute_difference_in_changes_between_members_as_percent_of_their_mean_size": 2.1}}}, {"quantity": "the lasting energy of the relaxed slab and of all that left it, in eV", "methods_and_checks": ["Single points in VASP on structures from one r²SCAN trajectory for each member, counted from the slab at rest and the projectile far away. All the methods share those structures, and what an impact leaves is partly chance, so their agreement doesn't make a jump between members a trend. No such energy has been checked against a measurement. The periodic cells are small, which can change what leaves and the damage. Such cells were tested against much larger ones with Ar, on a learned potential. Where either cell lost an atom off its top, both lost as many in about 70%. The counts of broken bonds differed by 28% of their mean. Bonds are judged by distance."], "members": [{"member": "5 eV", "note": "Its own record lists a doubt.", "r²SCAN": -1.37, "r²SCAN+rVV10": -1.54, "PBEsol": -1.58, "RPBE": -0.9}, {"member": "25 eV", "r²SCAN": -0.08, "r²SCAN+rVV10": -0.21, "PBEsol": -0.23, "RPBE": 0.22}], "agreement": {"margin": 0.3, "all methods": {"on_each_member's_sign": {"agree": 1, "disagree": 0, "too_close_to_tell": 1}, "on_each_pair's_order": {"agree": 1, "disagree": 0}}, "r²SCAN+rVV10 against r²SCAN": {"on_each_member's_sign": {"agree": 1, "disagree": 0, "too_close_to_tell": 1}, "on_each_pair's_order": {"agree": 1, "disagree": 0}, "mean_difference": -0.15, "mean_absolute_difference_as_percent_of_the_mean_size": 20.7, "mean_absolute_difference_in_changes_between_members_as_percent_of_their_mean_size": 3.1}, "PBEsol against r²SCAN": {"on_each_member's_sign": {"agree": 1, "disagree": 0, "too_close_to_tell": 1}, "on_each_pair's_order": {"agree": 1, "disagree": 0}, "mean_difference": -0.18, "mean_absolute_difference_as_percent_of_the_mean_size": 24.8, "mean_absolute_difference_in_changes_between_members_as_percent_of_their_mean_size": 4.7}, "RPBE against r²SCAN": {"on_each_member's_sign": {"agree": 1, "disagree": 0, "too_close_to_tell": 1}, "on_each_pair's_order": {"agree": 1, "disagree": 0}, "mean_difference": 0.385, "mean_absolute_difference_as_percent_of_the_mean_size": 53.1, "mean_absolute_difference_in_changes_between_members_as_percent_of_their_mean_size": 13.2}}}]}